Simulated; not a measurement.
{"formula": "VPd6Pt2", "space_group": "Fmmm", "property": "Bader charges", "method": {"name": "r²SCAN, with Bader's analysis of the density", "program": "our DFT code", "known_error": "In our tests on over 100 crystals, our DFT code's and VASP's mean charges of an element differed by 0.01 e in the median, and by about 0.3 e at most, in perchlorates, where our DFT code's match a calculation with all the electrons."}, "notes": ["Sites are numbered by element in the order of the structure's list, and are given only where an element's atoms differ by 0.05 e or more.", "A Bader charge is not an oxidation state: in a salt it's usually smaller, and in an alloy it also counts how the atoms share the space.", "Our own script averages the atoms' charges, and gives any maximum of the density on a bond between two like atoms of a non-metal or metalloid to those atoms.", "Electrons between the atoms, as in an electride, count as an atom's unless the density has a maximum there.", "The values leave out spin–orbit coupling."], "structure": {"cell": {"a": 3.86, "b": 11.736, "c": 11.686}, "sites": [["V", "4a", 0, 0, 0], ["Pd", "8i", 0, 0, 0.3363], ["Pd", "16m", 0, 0.1649, 0.1637], ["Pt", "8h", 0, 0.3412, 0]], "relaxed_in": "r²SCAN", "starting_structure": "a guess, made by putting other elements into another crystal's structure, and relaxing or resizing it with learned potentials"}, "values": {"mean_charges_e": {"V": 1.42, "Pd": -0.1, "Pt": -0.42}, "charges_of_unlike_sites_e": {"Pd1": -0.14, "Pd2": -0.07}, "mean_basin_volumes_Å3": {"V": 9.3, "Pd": 14.9, "Pt": 16.9}}, "ground_state": {"method": "r²SCAN", "program": "our DFT code", "energy_above_hull_meV_per_atom": 2, "magnetic_order": "none"}, "run_times": {"this_property": ["Our DFT code, r²SCAN single point with Bader charges (9 atoms, 648 k-points): 47 s on 4 vCPUs (AMD EPYC)."]}}